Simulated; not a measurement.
{"property": "how strain changes a point defect's energies", "host": "α-quartz", "formula": "SiO2", "defect": "As on a site of Si paired with Zr on a site of Si", "symbol": "As_Si–Zr_Si", "method": "Plane-wave PAW DFT, in a supercell of 144 sites with one k-point away from Γ, Gaussian smearing of 0.01 eV and no symmetry, at 0 K and without vibrations, dispersion or spin–orbit coupling. Each charge starts from its own lowest site, structure and spin, which a search of many sites, rebonded shapes and random moves had found in r²SCAN and HSE06, without strain and with an older build. HSE06 relaxed the atoms to 0.005 eV/Å without strain, and to 0.01 at each strain of the series. DD-r²SCAN and r²SCAN each moved the atoms again, without strain. Each method has its own lattice and elastic constants, and its cutoff's middle is 510 eV in HSE06, 570 eV in DD-r²SCAN and 570 eV in r²SCAN. DD-r²SCAN is a dielectric-dependent global hybrid on r²SCAN, whose 41.7% of exact exchange is the inverse of r²SCAN's optical permittivity. G₀W₀ gives only the slope of the host's gap, on r²SCAN's orbitals and lattice and among 4×4×2 k-points, and warned that its gap or screening isn't converged. Each relaxed cell was searched for lower electronic states. A strained one starts from the unstrained structure and magnetic order, so another form may come lower under strain. Dipoles come from the stress less the perfect supercell's, averaged over the defect's own symmetry. Charged formation energies have Kumagai and Oba's correction, with r²SCAN's static permittivity and its slope in the strain. Their dipoles take the band edge's own slope, in place of the program's estimated offset.", "known_error": "Against measurements, and as a share of their mean size, HSE06 missed the volumes of 12 dopants in Si, Ge, GaAs and diamond by 20% on average, the pressure shifts of 16 levels in Si, Ge, GaAs and InP by 19%, and the traceless dipoles of 6 defects in Si and diamond by 26%, with every clear sign right. Most of those levels' shifts are largely the band's own. No other host was checked, and so no oxide or nitride.", "definitions": "Strain and stress are positive in tension. The conventional cell's a lies along x and its b in the plane of x and y, and tensors are listed as xx, yy, zz, yz, xz and xy. The elastic dipole is minus the formation energy's slope in the strain, with the atoms' chemical potentials fixed. The relaxation volume is that energy's slope in the pressure, where 1 Å³ is 6.24 meV/GPa. It's the crystal's change of volume at a fixed number of sites. An atom's listed neighbours are only its nearest, and may leave out bonds that are over about a tenth longer. A charged defect's values depend on where its electrons go, and have the Fermi level tied to the valence band's top unless they name the conduction band. Where a strain splits either edge, dipoles and slopes take its mean, while the series takes the highest valence state and the lowest conduction one. Under biaxial strain the crystal is a film on the named plane with a free face, and under uniaxial stress a bar along the named direction with free sides, both by linear elasticity. Slopes are for the printed orientation under each equivalent plane or direction. The series takes at each sign the one that lowers the energy most, as if the defect could turn. The values hold only for the printed form and its copies under the host's symmetry. Any form on an unlike site or along an unlike bond wasn't strained, though it can lie close in energy and have slopes of the other sign.", "notes": ["In this host relaxation volumes, and the slopes that follow from them, can depend on the supercell's size. In r²SCAN a larger supercell changed 5 of 14 tested states' relaxation volumes in this host by 12 to 26%.", "A charged state's volume from the pressure series' energies is rough in this host. A level that involves a strongly relaxed state can depend on the cell. ", "By the search it can also take the charge -1, at which it wasn't strained."], "host_crystal": {"space_group": "P3_221", "a_b_c_Å": {"HSE06": [4.982, 4.982, 5.467], "DD-r²SCAN": [4.904, 4.904, 5.392], "r²SCAN": [4.919, 4.919, 5.416]}, "volume_per_atom_Å3": {"HSE06": 13.06, "DD-r²SCAN": 12.48, "r²SCAN": 12.61}, "bulk_modulus_GPa": {"HSE06": 32, "DD-r²SCAN": 36, "r²SCAN": 38}, "elastic_constants_in_HSE06_GPa": {"C11": 87, "C12": -3, "C13": 7, "C14": 20, "C24": -20, "C33": 94, "C44": 55, "C56": 20, "C66": 45}, "band_gap_eV": {"HSE06": 7.7, "DD-r²SCAN": 10.63, "r²SCAN": 6.61}, "gap_under_pressure_meV_per_GPa": {"HSE06": 105.0, "DD-r²SCAN": 129.0, "r²SCAN": 93.1, "G₀W₀": 77.2}, "dipole_to_add_per_unit_charge_for_the_conduction_band_in_HSE06_eV": [3.5, 3.5, 3.0, 0.0, 0.0, 0.0]}, "states": [{"charge": 1, "net_spin_μB": 0, "structure_in_HSE06": {"point_group_within_0.1_Å": "1", "in_words": "One Zr has 4 O at 1.91 to 2.01 Å, and lies 0.30 Å from a site of Si, which in the perfect crystal has 4 neighbours at a mean 1.61 Å. One As has 4 O at 1.65 to 1.67 Å, and lies 0.15 Å from a site of Si, which in the perfect crystal has 4 neighbours at a mean 1.61 Å. The host's other largest moves are O by 0.49 Å, O by 0.48 Å, O by 0.37 Å and O by 0.37 Å.", "nearest_atoms_Å": ["Zr -0.90 1.09 -0.99", "As 0.84 -1.13 0.99", "O 0.30 0.31 0.42", "O 2.39 -0.87 1.54", "O -0.18 -1.68 2.20", "O 0.85 -2.26 -0.24", "O -1.93 2.44 -0.12", "O -1.96 -0.32 -1.72", "O 0.29 1.80 -2.30", "O -2.74 -1.05 -4.10", "O -2.70 3.12 2.26"]}, "Bader_charges_and_volumes_in_HSE06": "Zr +2.71 e and 12.2 Å³; As +3.06 e and 7.2 Å³; the perfect host's O -1.68 e and 18.2 Å³; the perfect host's Si +3.35 e and 2.7 Å³", "elastic_dipole_eV": {"HSE06": [-2.7, 8.8, 3.8, 0.9, -0.1, 0.1], "DD-r²SCAN": [-2.5, 9.6, 4.6, 1.0, -0.2, 0.1], "r²SCAN": [-1.9, 9.2, 5.1, 1.1, -0.2, 0.2]}, "relaxation_volume_Å3": {"HSE06": 16.4, "DD-r²SCAN": 17.0, "r²SCAN": 17.0}, "relaxation_volume_with_the_Fermi_level_at_the_conduction_band_Å3": {"HSE06": 33.2, "DD-r²SCAN": 37.7, "r²SCAN": 31.9}, "slopes_of_the_formation_energy": {"meV_per_%_of_biaxial_strain": {"(0 0 1)": {"HSE06": -55, "DD-r²SCAN": -63, "r²SCAN": -61}}, "meV_per_%_of_strain_under_uniaxial_stress": {"[1 0 0]": {"HSE06": 37, "DD-r²SCAN": 46, "r²SCAN": 43}, "[1 1 0]": {"HSE06": -60, "DD-r²SCAN": -65, "r²SCAN": -62}, "[0 1 0]": {"HSE06": -56, "DD-r²SCAN": -62, "r²SCAN": -57}}}}], "agreement_of_the_methods": "Each of the defect's volumes and slopes has 3 methods. Of the 6 that aren't close to zero, they agree on every sign, and their range is a median 11% of the largest size.", "series_in_HSE06": {"hydrostatic_pressure": {"volume_change_%": [-1.5, 0.0, 1.5], "pressure_GPa": [0.52, 0.0, -0.45], "band_gap_eV": [7.754, 7.702, 7.649], "charge_+1": {"change_in_formation_energy_meV": [53, 0, -45], "the_same_at_the_conduction_band_meV": [105, 0, -98], "mean_distance_from_Zr_to_its_4_nearest_O_Å": [1.934, 1.934, 1.934], "mean_distance_from_As_to_its_4_nearest_O_Å": [1.663, 1.663, 1.663]}}, "biaxial_strain_on_(0 0 1)": {"strain_%": [-2.0, -1.0, 0.0, 1.0, 2.0], "stress_GPa": [-1.82, -0.88, 0.0, 0.78, 1.53], "volume_change_per_unit_strain": 1.85, "band_gap_eV": [7.834, 7.768, 7.702, 7.633, 7.55], "rise_of_the_valence_top_beyond_its_mean_slope_meV": [-1, -1, 0, 4, 21], "charge_+1": {"change_in_formation_energy_meV": [118, 58, 0, -52, -83], "the_same_at_the_conduction_band_meV": [250, 124, 0, -121, -236], "mean_distance_from_Zr_to_its_4_nearest_O_Å": [1.933, 1.934, 1.934, 1.934, 1.934], "mean_distance_from_As_to_its_4_nearest_O_Å": [1.663, 1.663, 1.663, 1.663, 1.663]}}, "uniaxial_stress_along_[1 0 0]_unless_another_is_named": {"strain_%": [-1.0, 0.0, 1.0], "stress_GPa": [-0.8, 0.0, 0.8], "volume_change_per_unit_strain": 0.89, "band_gap_eV": [7.733, 7.702, 7.657], "rise_of_the_valence_top_beyond_its_mean_slope_meV": [0, 0, 13], "charge_+1": {"direction": ["[1 0 0]", null, "[1 1 0]"], "change_in_formation_energy_meV": [-36, 0, -50], "the_same_at_the_conduction_band_meV": [-6, 0, -95], "mean_distance_from_Zr_to_its_4_nearest_O_Å": [1.935, 1.934, 1.935], "mean_distance_from_As_to_its_4_nearest_O_Å": [1.663, 1.663, 1.664]}}}, "run_times": ["HSE06 relaxation and search for lower states of the perfect supercell, in the DFT code (144 atoms): 24 s on one H200.", "HSE06 relaxation and search for lower states, in the DFT code (144 atoms): 27 s on one H100.", "HSE06 relaxations and searches for lower states under strain of the perfect supercell, in the DFT code, 2 runs (144 atoms): 36 to 37 s each on one H100.", "HSE06 relaxations and searches for lower states under strain of the perfect supercell, in the DFT code, 2 runs (144 atoms): 39 to 68 s each on one H200.", "HSE06 relaxations and searches for lower states under strain, in the DFT code (144 atoms): 143 s on one H100.", "DD-r²SCAN relaxation and search for lower states of the perfect supercell, in the DFT code (144 atoms): 47 s on one H200.", "DD-r²SCAN relaxation and search for lower states, in the DFT code (144 atoms): 39 s on one H100.", "r²SCAN relaxation and search for lower states of the perfect supercell, in the DFT code (144 atoms): 97 s on 8 vCPUs (AMD EPYC).", "r²SCAN relaxation and search for lower states, in the DFT code (144 atoms): 173 s on 8 vCPUs (AMD EPYC 9755)."]}